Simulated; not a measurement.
{"property": "ideal biaxial strength", "host": "RuSi", "host_structure": "B2", "load": "biaxial tension in (1 1 0)", "series": ["Ideal strengths of B2 RuSi", "The ideal strength of B2 crystals in biaxial tension in (1 1 0)"], "definition": "The crystal is stretched equally along x and y, in (1 1 0), as in a strained film. It is free along the normal, and its atoms relax. The stress is the mean of xx and yy. The x axis is along [0 0 1]. The ideal strength is the first peak of the true stress against the engineering strain, along a path that keeps the cell's periodicity and the symmetry that the load leaves. It is an upper bound for a crystal with no defects, and real ones usually fail far below it.", "method": "r²SCAN, PBEsol and RPBE each relaxed the crystal and followed its own path, in VASP 6.6.1 (a patched build), in a cell of 2 atoms with 6,750 k-points and Methfessel–Paxton smearing of 0.2 eV. All values are from plane waves to 600 eV and the PAW datasets Ru_sv_GW and Si. Stresses were corrected for the basis's Pulay stress. An optimiser of ours relaxed whatever the load's symmetry leaves free, until what was left should change the stress by about 1% or 0.02 GPa, though a point, even the peak, can be some 6% high where the crystal is about to give way. The highest point was then nudged, within that symmetry, and relaxed again more tightly. A fall of under 2% or 0.12 GPa isn't counted as a peak. The peak is the highest calculated point, so its strain can be off by half a step, and its stress can be about 2% low. The runs had no spin. r²SCAN's path was tested near its highest stress, and further back if it was unstable there. The test took the phonons by finite displacements (Phonopy), at the 16 wavevectors of a supercell of 32 atoms with 216 k-points, and long waves in every direction from the elastic constants under that stress. It misses instabilities at other wavevectors, and any that has healed by that strain. Wavevectors are in the conventional cell's reciprocal vectors. A long wave's stiffness isn't given where a phonon at Γ is imaginary. There is no spin–orbit coupling, zero-point motion or temperature.", "known_errors": "Values of this sort haven't been checked against measurements. In a sample of cases, a finer k-mesh with less smearing moved most peaks by under 1%, but several metals' by up to 7%. Where a curve pauses, the mesh can also decide whether that pause counts as the first peak, and so change the value severalfold. Single points in a second code, our DFT code, on the same structures gave most peak stresses within 2%, and all over 1 GPa within 6%. A metal's first slope is less certain than its peak. ", "doubts": ["Some of these results are doubtful; see the notes after them."], "peak_stress_GPa": {"r2SCAN": 25.5, "PBEsol": 25.4, "RPBE": 22.0}, "agreement": "The methods span 3.5 GPa, or 14% of their mean size.", "strain_at_the_peak_percent": {"r2SCAN": 12.0, "PBEsol": 12.0, "RPBE": 12.0}, "how_the_path_ends": {"r2SCAN, PBEsol and RPBE": "The stress passes through a smooth peak."}, "earlier_instability": "In r²SCAN the path becomes unstable at about 5.0% strain and 16.9 GPa, which is 66% of its highest stress, by a soft phonon at Γ. Beyond that the crystal would leave this path. It may fail there, or turn into a less symmetric form that carries more, which wasn't followed.", "peak_stress_over_modulus_under_this_load_r2SCAN": 0.06, "unstrained_crystal": {"space_group": "Pm-3m (221)", "conventional_cell_to_which_the_indices_refer": {"r2SCAN": {"a_ang": 2.913}, "PBEsol": {"a_ang": 2.911}, "RPBE": {"a_ang": 2.948}}, "modulus_under_this_load_from_the_elastic_constants_r2SCAN_GPa": 422, "the_same_from_a_parabola_through_the_path's_first_three_points_r2SCAN_GPa": 407, "structure_r2SCAN": {"cell_ang": [[0.0, 2.06, 2.06], [0.0, -2.06, 2.06], [2.913, 0.0, 0.0]], "atoms_ang": ["Ru 0.000 0.000 0.000", "Si 1.457 0.000 2.060"]}}, "path_r2SCAN": {"columns": ["strain_percent", "stress_GPa", "energy_meV_per_atom", "volume_change_percent", "strain_along_z_percent", "the_Ru–Ru_bond_that_stretches_most_ang"], "rows": ["0.0 | 0.0 | 0.0 | 0.0 | 0.0 | 2.913", "0.8 | 3.2 | 2.0 | 0.8 | -0.8 | 2.936", "2.0 | 7.79 | 12.1 | 2.1 | -1.8 | 2.971", "4.0 | 14.4 | 46.7 | 4.5 | -3.4 | 3.03", "6.0 | 19.5 | 99.7 | 6.8 | -4.9 | 3.088", "8.0 | 22.8 | 166.0 | 9.0 | -6.5 | 3.146", "10.0 | 24.7 | 240.5 | 11.0 | -8.2 | 3.204", "12.0 | 25.5 | 318.8 | 12.9 | -10.0 | 3.263", "14.0 | 24.9 | 397.4 | 14.3 | -12.0 | 3.321"]}, "tests_of_stability_r2SCAN": {"columns": ["strain_percent", "lowest_phonon", "stiffness_of_the_softest_long_wave_GPa"], "rows": ["4.0 | 2.73 THz at Γ | 57.6", "6.0 | 2.75i THz at Γ | –", "10.0 | 5.43i THz at Γ | –"]}, "path_PBEsol_strain_percent_and_stress_GPa": "0.0 -0.03; 0.8 3.2; 2.0 7.81; 4.0 14.4; 6.0 19.5; 8.0 22.8; 10.0 24.7; 12.0 25.4; 14.0 24.7", "path_RPBE_strain_percent_and_stress_GPa": "0.0 0.01; 0.8 2.85; 2.0 6.79; 4.0 12.5; 6.0 16.9; 8.0 19.7; 10.0 21.4; 12.0 22.0; 14.0 21.3", "at_the_highest_stress_r2SCAN": {"space_group": "Cmmm (65)", "stresses_xx_yy_zz_yz_xz_xy_GPa_tension_positive": [28.2, 22.8, 0.0, 0.0, 0.0, 0.0], "bonds_in_the_cell_with_their_lengths_unstrained_and_here_ang": ["4 Ru–Si: 2.52 to 2.83", "1 Ru–Ru: 2.91 to 3.26", "1 Si–Si: 2.91 to 3.26", "2 Ru–Ru: 2.91 to 2.96", "2 Si–Si: 2.91 to 2.96", "4 Ru–Si: 2.52 to 2.47"], "structure": {"cell_ang": [[0.0, 2.307, 1.854], [0.0, -2.307, 1.854], [3.263, 0.0, 0.0]], "atoms_ang": ["Ru 0.000 0.000 0.000", "Si 1.631 0.000 1.854"]}}, "notes_on_the_results": {"doubts": ["At the highest stress, r²SCAN has a state with moments of up to 0.18 μB that is 3.5 meV an atom lower. On the same structure its stress is about 24.3 GPa, against 25.5 without spin."]}, "run_times": ["r²SCAN relaxation of the crystal, in VASP (2 atoms): 210 s on 16 vCPUs (AMD EPYC).", "r²SCAN relaxations along the path, in VASP (2 atoms): 805 s on 16 vCPUs (Intel Xeon).", "r²SCAN single point at the peak, and a trial of moments, in VASP (2 atoms): 245 s on 16 vCPUs (Intel Xeon).", "r²SCAN phonons and stiffness of the unstrained crystal, in VASP (32 atoms): 1,200 s on 32 vCPUs (AMD EPYC).", "r²SCAN phonons and stiffness of the strained crystal, in VASP, 3 runs (32 atoms): 3,695 to 5,714 s each on 32 vCPUs (AMD EPYC, Intel Xeon).", "PBEsol relaxation of the crystal, in VASP (2 atoms): 18 s on 16 vCPUs (AMD EPYC).", "PBEsol relaxations along the path, in VASP (2 atoms): 656 s on 16 vCPUs (AMD EPYC).", "RPBE relaxation of the crystal, in VASP (2 atoms): 32 s on 16 vCPUs (AMD EPYC).", "RPBE relaxations along the path, in VASP (2 atoms): 525 s on 16 vCPUs (AMD EPYC)."]}